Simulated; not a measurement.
{"formula": "Y4PS3", "space_group": "Cmmm", "property": "plasma frequency and Fermi velocity", "method": {"name": "r²SCAN", "program": "The DFT code and BoltzTraP2 26.3.1", "known_error": "In our tests on 28 metals, its plasma frequencies missed the measured ones by 13% in the median and were mostly too high, most of all in the magnets Fe and FeSn, at 1.7 and 2.6 times the measured."}, "notes": ["BoltzTraP2 interpolated the bands from 10728 irreducible k-points. The sums over the Fermi surface are at 300 K, without spin–orbit coupling. The plasma frequency is Drude's, unscreened. All electrons are taken to have one mean free path λ, which isn't calculated. Correlations that make electrons heavier are left out."], "values": {"plasma_frequency_eV": 5.12, "rms_fermi_velocity_1e5_m_per_s": 7.7, "resistivity_times_mean_free_path_1e-16_ohm_m2": 15.3, "lowest_plasma_frequency_eV": 4.73, "highest_plasma_frequency_eV": 5.47, "resistivity_times_mean_free_path_along_best_axis_1e-16_ohm_m2": 13.8, "resistivity_times_mean_free_path_along_worst_axis_1e-16_ohm_m2": 17.2}, "structure": {"cell": {"a": 7.881, "b": 11.144, "c": 3.936}, "sites": [["Y", "4g", 0.2579, 0, 0], ["Y", "4j", 0, 0.2547, 0.5], ["P", "2c", 0.5, 0, 0.5], ["S", "2d", 0, 0, 0.5], ["S", "4e", 0.25, 0.25, 0]], "relaxed_in": "r²SCAN", "starting_structure": "a guess, made by putting other elements into another crystal's structure, and relaxing or resizing it with learned potentials"}, "ground_state": {"method": "r²SCAN", "program": "dft", "energy_above_hull_meV_per_atom": 1, "magnetic_order": "none"}, "notes_on_the_results": {"notes": ["The plasma frequency is 5.47 eV along c, 5.12 along b and 4.73 along a, with a root mean square of 5.12. On their own k-mesh, these sums have 0.37 states per eV and atom at the Fermi level.", "The resistivity times λ is 13.8 × 10⁻¹⁶ Ω m² along c, 15.1 along b and 17.2 along a, with a harmonic mean of 15.3."]}, "run_times": {"this_property": ["r²SCAN single point with band energies (8 atoms, 250 k-points, bands at 80 k-points): 17 s on 4 vCPUs (Intel Xeon).", "r²SCAN single point with band energies, 15 runs (8 atoms, 250 k-points): from 4 s (bands at 198 k-points) to 75 s (bands at 1,957 k-points) on 16 vCPUs, summing to 5.4 min.", "BoltzTraP2, band interpolation and Boltzmann transport, 4 runs (8 atoms, 4 bands): from 8 s (80 irreducible k-points) to 12 s (504 irreducible k-points) on 4 vCPUs (AMD EPYC), summing to 40 s.", "BoltzTraP2, band interpolation and Boltzmann transport, 2 runs (8 atoms, 4 bands): 46 s (3,913 irreducible k-points) and 6.5 min (10,728 irreducible k-points) on 32 vCPUs.", "Together these used 5.4 vCPU-hours."]}}